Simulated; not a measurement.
{"series": "Adsorption of NHx on fluorinated rutile TiO₂(110), with 5.2 terminal F and 5.2 bridging F per nm²", "what_changes": "the number of H", "about": "These values are gathered from the members' own records, and the series may have further members that aren't given here. A pair of members is compared in the methods that have both. The methods disagree on it if two put it in opposite orders, each by more than any stated margin, and it's otherwise too close to tell if one is within that margin. Signs are counted likewise. A percentage is null where the mean size is within the margin. Agreement between methods doesn't show that they're right.", "quantities": [{"quantity": "adsorption energy, in eV", "methods_and_checks": ["Plane-wave PAW DFT, with one adsorbate in a periodic slab's cell. A learned potential proposed the poses, r²SCAN+rVV10 relaxed the best, and the other functionals took its lowest structure, which they relaxed again on metals and left as it was elsewhere, so another form may be lower in them. Each value is for the lowest structure found in which the adsorbate stays whole, counted from the clean slab and the free adsorbate, and is negative for binding. A member that reacted in every start, or in effect in its lowest structure, is missing. Reactions weren't searched for and no barrier was calculated, so a member with no remark on a lower product may be only metastable too. Members can also differ in their cell, as each one's coverage shows, and unlike surfaces in their slab's thickness and in how fully they're ended."], "members": [{"member": "N", "note": "0.9 per nm²; N bonded to the surface's Ti at 1.95 Å; counted from a metastable form of the clean slab; its class is unchecked against measurements", "r²SCAN+rVV10": -0.33, "rev-vdW-DF2": -0.58, "RPBE-D3": -0.3, "HSE06-D3": -0.38, "ωB97M-V": -0.18}, {"member": "NH2", "note": "0.9 per nm²; N bonded to the surface's Ti at 2.19 Å, hydrogen-bonded; counted from a metastable form of the clean slab; its class is unchecked against measurements", "r²SCAN+rVV10": -0.61, "rev-vdW-DF2": -0.51, "RPBE-D3": -0.31, "HSE06-D3": -0.53, "ωB97M-V": -0.53}, {"member": "NH3", "note": "0.9 per nm²; N bonded to the surface's Ti at 2.23 Å, hydrogen-bonded; counted from a metastable form of the clean slab; its class is unchecked against measurements", "r²SCAN+rVV10": -0.88, "rev-vdW-DF2": -0.74, "RPBE-D3": -0.65, "HSE06-D3": -0.82, "ωB97M-V": -0.82}], "agreement": {"margin": 0.05, "all methods": {"on_each_member's_sign": {"agree": 3, "disagree": 0}, "on_each_pair's_order": {"agree": 2, "disagree": 1}}, "rev-vdW-DF2 against r²SCAN+rVV10": {"on_each_member's_sign": {"agree": 3, "disagree": 0}, "on_each_pair's_order": {"agree": 2, "disagree": 1}, "mean_difference": -0.00333, "mean_absolute_difference_as_percent_of_the_mean_size": 26.9, "mean_absolute_difference_in_changes_between_members_as_percent_of_their_mean_size": 70.9}, "RPBE-D3 against r²SCAN+rVV10": {"on_each_member's_sign": {"agree": 3, "disagree": 0}, "on_each_pair's_order": {"agree": 2, "disagree": 0, "too_close_to_tell": 1}, "mean_difference": 0.187, "mean_absolute_difference_as_percent_of_the_mean_size": 30.8, "mean_absolute_difference_in_changes_between_members_as_percent_of_their_mean_size": 49.1}, "HSE06-D3 against r²SCAN+rVV10": {"on_each_member's_sign": {"agree": 3, "disagree": 0}, "on_each_pair's_order": {"agree": 3, "disagree": 0}, "mean_difference": 0.03, "mean_absolute_difference_as_percent_of_the_mean_size": 10.4, "mean_absolute_difference_in_changes_between_members_as_percent_of_their_mean_size": 23.6}, "ωB97M-V against r²SCAN+rVV10": {"on_each_member's_sign": {"agree": 3, "disagree": 0}, "on_each_pair's_order": {"agree": 3, "disagree": 0}, "mean_difference": 0.0967, "mean_absolute_difference_as_percent_of_the_mean_size": 15.9, "mean_absolute_difference_in_changes_between_members_as_percent_of_their_mean_size": 16.4}}}]}